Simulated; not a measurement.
{"material": "P6₃/mmc BN(0001) on P6₃/m LaBr₃(10-10)", "family": "junctions of semiconductors and insulators", "design": {"substrate": "LaBr3", "film": "BN", "fit": 1}, "method": "One abrupt interface between two stoichiometric slabs in vacuum, at 0 K, with the film strained to the substrate. Indices are on the axes of each space group's standard setting. Each crystal was relaxed beforehand in r²SCAN+rVV10 in VASP. The learned potential PET-MAD ranked its faces and endings, and with D3 chose the arrangement, and but for magnetic metals and some other magnets set the film's thinning and inner displacements and each slab's far face, which DFT holds as they are. r²SCAN+rVV10 in our DFT code (PAW, 480 eV, dipole correction) relaxed up to 6 Å on each side of the interface, and the same atoms of each slab alone, for up to three pairs of endings. The values are those of the pair with the highest work of separation less the cost of its two cuts, which is the potential's less what the bare slabs gain in DFT. Band edges are those of the unstrained bulk crystals in HSE06, plus any spin–orbit shift from r²SCAN in VASP, lined up by the atoms' potentials in each slab's middle, and followed to the interface along any field there.", "check_against_measurements": {"summary": "The valence offsets were compared with published measurements on 103 pairs, whatever face was measured, and the conduction offsets on 40, many of them derived from measured gaps. They were 0.91 and 0.93 eV off (root mean square). Half of the valence offsets were within 0.38 eV, but 19 missed by over 1 eV, and the worst by 3.9 eV. Sorted afterwards, those with a face that is said to be made neutral by a partly filled plane, or with a warning of a field, did no better than predicting no change, and those with a gap of over 6 eV were about 1.2 eV off. The work and the dipole are unchecked. About a fifth of the library was added after this comparison: most of its magnets, ordered alloys and semimetals, every crystal of over 24 atoms, and those with Pr, Nd or a noble gas.", "properties": {"valence offset": {"bar": "missed, with a mean error in a change of 0.92 eV, against a bar of 0.35 and 1.76 for predicting no change", "least_change_taken_as_resolved": "0.95 eV"}, "conduction offset": {"bar": "missed, with a mean error in a change of 0.70 eV, against a bar of 0.35 and 1.42 for predicting no change", "least_change_taken_as_resolved": "0.95 eV"}}}, "warnings": ["Nothing tests how far the two crystals would react in time, or whether this interface could be grown. Other faces, endings or oxygen contents can give very different values."], "substrate": {"formula": "LaBr3", "space_group": "P6_3/m", "lattice_lengths_A": [7.973, 7.973, 4.515], "face": "(10-10)", "cells_in_the_ending": 1, "outer_planes_before_relaxing": "Br, LaBr at 1.6 Å, Br at 2.1 Å", "on_the_relaxed_bare_face": "each element's outermost atom lies at a depth of 0.0 Å for Br and 1.8 Å for La", "hse06_gap_eV": 4.4, "r2scan_rvv10_gap_without_spin_orbit_coupling_eV": 3.61, "spin_orbit_coupling_included": true, "bare_ionisation_energy_eV": 7.63, "bare_electron_affinity_eV": 3.23}, "film": {"formula": "BN", "space_group": "P6_3/mmc", "lattice_lengths_A": [2.502, 2.502, 6.471], "face": "(0001)", "cells_in_the_ending": 1, "outer_planes_before_relaxing": "BN, BN at 3.2 Å", "on_the_relaxed_bare_face": "each element's outermost atom lies at a depth of 0.0 Å for N and 0.0 Å for B", "note": "The lattice lengths are the unstrained crystal's, and the bare levels the strained film's.", "hse06_gap_eV": 5.52, "r2scan_rvv10_gap_without_spin_orbit_coupling_eV": 4.72, "spin_orbit_coupling_included": false, "bare_ionisation_energy_eV": 6.77, "bare_electron_affinity_eV": 1.25}, "fit": "13 cells of BN(0001) on 2 of LaBr₃(10-10), with [2-750] along [0001], in 72.0 Å² and 204 atoms; the film is strained by +2.0% and +0.1% in the plane and +0.6% along its normal", "values": {"valence_offset_eV": 0.8, "conduction_offset_eV": 1.91, "work_of_separation_J_per_m2": 0.18, "shortest_distance_across_A": 3.31, "interface_dipole_eV": -0.07, "alignment": "staggered (type II), with the lower conduction edge in LaBr₃ and the higher valence edge in BN"}, "standard_errors": {}, "definitions": {"valence_offset_eV": "The film's valence edge less the substrate's.", "conduction_offset_eV": "The film's conduction edge less the substrate's.", "work_of_separation_J_per_m2": "The energy to part the interface into two relaxed slabs, with the film still strained.", "shortest_distance_across_A": "The shortest distance between an atom of the substrate and one of the film.", "interface_dipole_eV": "How far joining raises the film's levels against the substrate's, from where a common vacuum level puts them."}, "search": ["the learned potential PET-MAD, with D3's dispersion, relaxed 32 placings, and has a work of separation of 0.25 J/m² for this one", "LaBr₃ ends, before relaxing and in one cell of its face, in Br, LaBr at 1.6 Å, Br at 2.1 Å", "BN ends, before relaxing and in one cell of its face, in BN, BN at 3.2 Å"], "other_endings": [], "bonding": "shortest distance across 3.31 Å (B–Br, the film's atom first); contacts within 1.17 times their covalent radii and 0.7 Å of both atoms' shortest: none", "structure": {"cell_A": [[-9.03, 0.0, 0.0], [-4.515, -7.973, 0.0], [0.0, 0.0, 53.76]], "symbols": "Br Br La Br Br La Br Br Br Br La Br Br La Br Br Br Br La Br Br La Br Br Br Br La Br Br La Br Br Br Br La Br Br La Br Br Br Br La Br Br La Br Br B N B N B N B N B N B N B N B N B N B N B N B N B N B N B N B N B N B N B N B N B N B N B N B N B N B N B N B N B N B N B N B N B N B N B N B N B N B N B N B N B N B N B N B N B N B N B N B N B N B N B N B N B N B N B N B N B N B N B N B N B N B N B N B N B N B N B N B N B N B N B N B N B N B N B N B N B N B N", "substrate_atoms": 48, "positions_from_the_learned_potential_A": [[-7.9, -3.04, 7.24], [-7.9, -6.15, 8.7], [-5.64, -3.97, 9.02], [-5.64, -0.89, 9.31], [-7.9, -3.16, 10.97], [-7.9, -0.03, 11.25], [-5.65, -5.91, 11.49], [-5.64, -1.26, 12.96], [-7.9, -6.71, 14.15], [-7.9, -2.11, 15.62], [-5.64, -7.97, 15.86], [-5.64, -4.83, 16.21], [-7.9, -7.13, 17.8], [-7.9, -3.99, 18.16], [-5.64, -1.88, 18.4], [-5.64, -5.25, 19.86], [-7.9, -2.73, 21.05], [-7.9, -6.05, 22.53], [-5.64, -3.95, 22.73], [-5.64, -0.81, 23.0], [-7.91, -3.09, 24.69], [-7.9, -0.01, 24.91], [-5.64, -5.82, 25.34], [-5.65, -1.01, 26.69], [-3.39, -3.04, 7.24], [-12.42, -6.15, 8.7], [-10.16, -3.97, 9.02], [-1.12, -0.89, 9.31], [-3.39, -3.16, 10.97], [-3.39, -0.03, 11.25], [-10.16, -5.91, 11.49], [-1.13, -1.26, 12.96], [-12.42, -6.71, 14.15], [-3.39, -2.11, 15.62], [-10.16, -7.97, 15.86], [-10.16, -4.83, 16.21], [-12.42, -7.13, 17.8], [-3.39, -3.99, 18.16], [-1.13, -1.88, 18.4], [-10.16, -5.25, 19.86], [-3.39, -2.73, 21.05], [-12.41, -6.05, 22.53], [-10.16, -3.95, 22.73], [-1.13, -0.81, 23.0], [-3.38, -3.09, 24.69], [-3.39, -0.01, 24.92], [-10.16, -5.83, 25.34], [-1.13, -0.98, 26.71], [-5.61, -3.44, 46.52], [-5.27, -4.87, 46.52], [-5.26, -4.88, 43.2], [-5.61, -3.46, 43.2], [-5.62, -3.44, 39.81], [-5.28, -4.87, 39.81], [-5.27, -4.87, 36.55], [-5.62, -3.45, 36.55], [-5.62, -3.44, 33.17], [-5.28, -4.87, 33.17], [-5.26, -4.87, 29.8], [-5.6, -3.44, 29.81], [-4.92, -0.99, 46.52], [-4.58, -2.42, 46.52], [-4.57, -2.43, 43.2], [-4.91, -1.0, 43.2], [-4.92, -0.99, 39.81], [-4.58, -2.42, 39.81], [-4.58, -2.42, 36.55], [-4.92, -0.99, 36.55], [-4.93, -0.99, 33.17], [-4.58, -2.42, 33.17], [-4.56, -2.42, 29.84], [-4.91, -0.99, 29.89], [-8.74, -6.51, 46.52], [-8.4, -7.94, 46.52], [-8.39, -7.95, 43.2], [-8.73, -6.52, 43.2], [-8.75, -6.51, 39.81], [-8.4, -7.94, 39.81], [-8.4, -7.94, 36.55], [-8.74, -6.51, 36.55], [-8.75, -6.51, 33.17], [-8.41, -7.94, 33.17], [-8.39, -7.94, 29.86], [-8.73, -6.51, 29.82], [-3.18, -2.83, 46.52], [-2.84, -4.26, 46.52], [-2.83, -4.27, 43.2], [-3.18, -2.84, 43.2], [-3.19, -2.83, 39.81], [-2.84, -4.26, 39.81], [-2.84, -4.26, 36.55], [-3.18, -2.83, 36.55], [-3.19, -2.83, 33.17], [-2.85, -4.26, 33.17], [-2.83, -4.26, 29.81], [-3.17, -2.83, 29.82], [-2.49, -0.38, 46.52], [-2.14, -1.81, 46.52], [-2.14, -1.82, 43.2], [-2.48, -0.39, 43.2], [-2.49, -0.38, 39.81], [-2.15, -1.81, 39.81], [-2.15, -1.81, 36.55], [-2.49, -0.38, 36.55], [-2.5, -0.38, 33.17], [-2.15, -1.81, 33.17], [-2.13, -1.8, 29.85], [-2.48, -0.38, 29.86], [-6.31, -5.9, 46.52], [-5.96, -7.33, 46.52], [-5.96, -7.34, 43.2], [-6.3, -5.91, 43.2], [-6.31, -5.9, 39.81], [-5.97, -7.33, 39.81], [-5.97, -7.33, 36.55], [-6.31, -5.9, 36.55], [-6.32, -5.9, 33.17], [-5.97, -7.32, 33.17], [-5.95, -7.33, 29.83], [-6.3, -5.9, 29.8], [-9.78, -2.22, 46.52], [-9.44, -3.65, 46.52], [-9.43, -3.66, 43.2], [-9.78, -2.23, 43.2], [-9.79, -2.22, 39.81], [-9.44, -3.65, 39.81], [-9.44, -3.65, 36.55], [-9.78, -2.22, 36.55], [-9.79, -2.22, 33.17], [-9.45, -3.65, 33.17], [-9.43, -3.64, 29.82], [-9.77, -2.21, 29.86], [-4.57, -7.74, 46.52], [-8.74, -1.19, 46.52], [-8.74, -1.21, 43.2], [-4.57, -7.75, 43.2], [-4.58, -7.74, 39.81], [-8.75, -1.19, 39.81], [-8.75, -1.19, 36.55], [-4.57, -7.74, 36.55], [-4.58, -7.74, 33.17], [-8.75, -1.19, 33.17], [-8.73, -1.19, 29.85], [-4.56, -7.74, 29.85], [-3.88, -5.28, 46.52], [-12.56, -6.71, 46.52], [-12.56, -6.72, 43.2], [-3.87, -5.3, 43.2], [-3.88, -5.28, 39.81], [-12.57, -6.71, 39.81], [-12.57, -6.71, 36.55], [-3.88, -5.29, 36.55], [-3.89, -5.28, 33.17], [-12.57, -6.71, 33.17], [-12.55, -6.71, 29.83], [-3.87, -5.28, 29.8], [-7.35, -1.6, 46.52], [-7.01, -3.03, 46.52], [-7.0, -3.04, 43.2], [-7.34, -1.62, 43.2], [-7.36, -1.6, 39.81], [-7.01, -3.03, 39.81], [-7.01, -3.03, 36.55], [-7.35, -1.61, 36.55], [-7.36, -1.61, 33.17], [-7.01, -3.03, 33.17], [-6.99, -3.03, 29.82], [-7.34, -1.6, 29.85], [-11.17, -7.12, 46.52], [-6.31, -0.58, 46.52], [-6.31, -0.59, 43.2], [-11.17, -7.14, 43.2], [-11.18, -7.12, 39.81], [-6.32, -0.58, 39.81], [-6.31, -0.58, 36.55], [-11.17, -7.13, 36.55], [-11.18, -7.13, 33.17], [-6.32, -0.58, 33.17], [-6.3, -0.58, 29.85], [-11.16, -7.12, 29.83], [-10.48, -4.67, 46.52], [-10.13, -6.1, 46.52], [-10.13, -6.11, 43.2], [-10.47, -4.68, 43.2], [-10.48, -4.67, 39.81], [-10.14, -6.1, 39.81], [-10.13, -6.1, 36.55], [-10.48, -4.67, 36.55], [-10.49, -4.67, 33.17], [-10.14, -6.1, 33.17], [-10.12, -6.1, 29.81], [-10.46, -4.67, 29.8], [-8.04, -4.06, 46.52], [-7.7, -5.49, 46.52], [-7.7, -5.5, 43.2], [-8.04, -4.07, 43.2], [-8.05, -4.06, 39.81], [-7.71, -5.49, 39.81], [-7.7, -5.49, 36.55], [-8.05, -4.06, 36.55], [-8.05, -4.06, 33.17], [-7.71, -5.49, 33.17], [-7.69, -5.48, 29.8], [-8.03, -4.06, 29.8]], "relaxed_positions_A": [[-7.9, -3.04, 7.24], [-7.9, -6.15, 8.7], [-5.64, -3.97, 9.02], [-5.64, -0.89, 9.31], [-7.9, -3.16, 10.97], [-7.9, -0.03, 11.25], [-5.65, -5.91, 11.49], [-5.64, -1.26, 12.96], [-7.9, -6.71, 14.15], [-7.9, -2.11, 15.62], [-5.64, -7.97, 15.86], [-5.64, -4.83, 16.21], [-7.9, -7.13, 17.8], [-7.9, -3.99, 18.16], [-5.64, -1.88, 18.4], [-5.64, -5.25, 19.86], [-7.9, -2.73, 21.05], [-7.9, -6.05, 22.52], [-5.64, -3.95, 22.77], [-5.64, -0.81, 22.98], [-7.9, -3.09, 24.7], [-7.9, -0.01, 24.94], [-5.65, -5.8, 25.34], [-5.65, -1.0, 26.67], [-3.39, -3.04, 7.24], [-12.42, -6.15, 8.7], [-10.16, -3.97, 9.02], [-1.12, -0.89, 9.31], [-3.39, -3.16, 10.97], [-3.39, -0.03, 11.25], [-10.16, -5.91, 11.49], [-1.13, -1.26, 12.96], [-12.42, -6.71, 14.15], [-3.39, -2.11, 15.62], [-10.16, -7.97, 15.86], [-10.16, -4.83, 16.21], [-12.42, -7.13, 17.8], [-3.39, -3.99, 18.16], [-1.13, -1.88, 18.4], [-10.16, -5.25, 19.86], [-3.39, -2.73, 21.05], [-12.42, -6.05, 22.51], [-10.16, -3.95, 22.77], [-1.13, -0.81, 22.98], [-3.39, -3.09, 24.71], [-3.39, -0.01, 24.94], [-10.16, -5.81, 25.35], [-1.13, -1.0, 26.68], [-5.59, -3.47, 46.41], [-5.25, -4.9, 46.41], [-5.24, -4.91, 43.08], [-5.59, -3.48, 43.08], [-5.6, -3.47, 39.69], [-5.25, -4.9, 39.69], [-5.25, -4.9, 36.43], [-5.59, -3.47, 36.43], [-5.62, -3.44, 33.15], [-5.28, -4.87, 33.15], [-5.26, -4.87, 29.85], [-5.6, -3.45, 29.86], [-4.9, -1.01, 46.41], [-4.55, -2.44, 46.41], [-4.55, -2.46, 43.08], [-4.89, -1.03, 43.08], [-4.9, -1.01, 39.69], [-4.56, -2.44, 39.69], [-4.55, -2.44, 36.43], [-4.9, -1.02, 36.43], [-4.93, -0.99, 33.15], [-4.59, -2.41, 33.15], [-4.56, -2.42, 29.88], [-4.91, -0.99, 29.92], [-8.72, -6.53, 46.41], [-8.37, -7.96, 46.41], [-8.37, -7.97, 43.08], [-8.71, -6.55, 43.08], [-8.72, -6.53, 39.69], [-8.38, -7.96, 39.69], [-8.38, -7.96, 36.43], [-8.72, -6.54, 36.43], [-8.75, -6.51, 33.15], [-8.41, -7.93, 33.15], [-8.38, -7.94, 29.89], [-8.73, -6.51, 29.85], [-3.16, -2.85, 46.41], [-2.82, -4.28, 46.41], [-2.81, -4.3, 43.08], [-3.15, -2.87, 43.08], [-3.16, -2.85, 39.69], [-2.82, -4.28, 39.69], [-2.82, -4.28, 36.43], [-3.16, -2.86, 36.43], [-3.19, -2.83, 33.15], [-2.85, -4.25, 33.15], [-2.83, -4.26, 29.85], [-3.17, -2.83, 29.87], [-2.46, -0.4, 46.41], [-2.12, -1.83, 46.41], [-2.12, -1.84, 43.08], [-2.46, -0.41, 43.08], [-2.47, -0.4, 39.69], [-2.13, -1.83, 39.69], [-2.12, -1.83, 36.43], [-2.47, -0.4, 36.43], [-2.5, -0.37, 33.15], [-2.15, -1.8, 33.15], [-2.13, -1.81, 29.89], [-2.48, -0.38, 29.89], [-6.28, -5.92, 46.41], [-5.94, -7.35, 46.41], [-5.94, -7.36, 43.08], [-6.28, -5.93, 43.08], [-6.29, -5.92, 39.69], [-5.95, -7.35, 39.69], [-5.94, -7.35, 36.43], [-6.29, -5.92, 36.43], [-6.32, -5.89, 33.15], [-5.98, -7.32, 33.15], [-5.95, -7.33, 29.87], [-6.3, -5.9, 29.84], [-9.76, -2.24, 46.41], [-9.41, -3.67, 46.41], [-9.41, -3.68, 43.08], [-9.75, -2.25, 43.08], [-9.76, -2.24, 39.69], [-9.42, -3.67, 39.69], [-9.42, -3.67, 36.43], [-9.76, -2.24, 36.43], [-9.79, -2.21, 33.15], [-9.45, -3.64, 33.15], [-9.43, -3.65, 29.86], [-9.77, -2.22, 29.89], [-4.55, -7.76, 46.41], [-8.72, -1.22, 46.41], [-8.71, -1.23, 43.08], [-4.54, -7.77, 43.08], [-4.55, -7.76, 39.69], [-8.73, -1.22, 39.69], [-8.72, -1.22, 36.43], [-4.55, -7.76, 36.43], [-4.58, -7.73, 33.15], [-8.75, -1.19, 33.15], [-8.73, -1.2, 29.88], [-4.56, -7.74, 29.88], [-3.85, -5.31, 46.41], [-12.54, -6.74, 46.41], [-12.53, -6.75, 43.08], [-3.85, -5.32, 43.08], [-3.86, -5.31, 39.69], [-12.55, -6.74, 39.69], [-12.54, -6.74, 36.43], [-3.86, -5.31, 36.43], [-3.89, -5.28, 33.15], [-12.57, -6.71, 33.15], [-12.55, -6.72, 29.86], [-3.87, -5.29, 29.84], [-7.33, -1.63, 46.41], [-6.98, -3.06, 46.41], [-6.98, -3.07, 43.08], [-7.32, -1.64, 43.08], [-7.33, -1.63, 39.69], [-6.99, -3.06, 39.69], [-6.99, -3.06, 36.43], [-7.33, -1.63, 36.43], [-7.36, -1.6, 33.15], [-7.02, -3.03, 33.15], [-6.99, -3.03, 29.86], [-7.34, -1.61, 29.88], [-11.15, -7.15, 46.41], [-6.29, -0.6, 46.41], [-6.28, -0.62, 43.08], [-11.14, -7.16, 43.08], [-11.15, -7.15, 39.69], [-6.29, -0.6, 39.69], [-6.29, -0.6, 36.43], [-11.15, -7.15, 36.43], [-11.18, -7.12, 33.15], [-6.32, -0.57, 33.15], [-6.3, -0.58, 29.89], [-11.16, -7.13, 29.86], [-10.45, -4.69, 46.41], [-10.11, -6.12, 46.41], [-10.1, -6.14, 43.08], [-10.45, -4.71, 43.08], [-10.46, -4.69, 39.69], [-10.11, -6.12, 39.69], [-10.11, -6.12, 36.43], [-10.46, -4.7, 36.43], [-10.49, -4.67, 33.15], [-10.14, -6.09, 33.15], [-10.12, -6.1, 29.85], [-10.46, -4.67, 29.85], [-8.02, -4.08, 46.41], [-7.68, -5.51, 46.41], [-7.67, -5.52, 43.08], [-8.02, -4.09, 43.08], [-8.03, -4.08, 39.69], [-7.68, -5.51, 39.69], [-7.68, -5.51, 36.43], [-8.02, -4.08, 36.43], [-8.06, -4.05, 33.15], [-7.71, -5.48, 33.15], [-7.69, -5.49, 29.85], [-8.03, -4.06, 29.85]], "largest_force_eV_per_A": 0.016}, "run_times": ["structure search with the learned potential PET-MAD and D3 (204 atoms): 592 s on 16 vCPUs (Intel Xeon).", "r²SCAN+rVV10 potentials and edges of a bulk crystal in our DFT code, 2 runs (4 to 8 atoms): 3 to 8 s each on 16 vCPUs (AMD EPYC).", "HSE06 band edges of a bulk crystal in our DFT code, 2 runs (4 to 8 atoms): 4 to 10 s each on 16 vCPUs (AMD EPYC).", "r²SCAN+rVV10 relaxation of a slab in our DFT code, 3 runs (48 to 204 atoms): 18 to 226 s each on 16 vCPUs (AMD EPYC, Intel Xeon).", "r²SCAN+rVV10 single point of a slab in our DFT code, 3 runs (48 to 204 atoms): 24 to 233 s each on 16 vCPUs (AMD EPYC, Intel Xeon)."]}